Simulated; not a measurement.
{"material": "Fm-3m TbTe(100) on P2₁/c La₂SiO₅(010)", "family": "metals on semiconductors and insulators", "design": {"substrate": "La2SiO5", "film": "TbTe", "fit": 1}, "method": "One abrupt interface between two stoichiometric slabs in vacuum, at 0 K, with the film strained to the substrate. Indices are on the axes of each space group's standard setting. Each crystal was relaxed beforehand in r²SCAN+rVV10 in VASP. The learned potential PET-MAD ranked its faces and endings, and with D3 chose the arrangement, and but for magnetic metals and some other magnets set the film's thinning and inner displacements and each slab's far face, which DFT holds as they are. r²SCAN+rVV10 in our DFT code (PAW, 480 eV, dipole correction) relaxed up to 6 Å on each side of the interface, and the same atoms of each slab alone, for up to three pairs of endings. The values are those of the pair with the highest work of separation less the cost of its two cuts, which is the potential's less what the bare slabs gain in DFT. Band edges are those of the unstrained bulk crystals in HSE06, plus any spin–orbit shift from r²SCAN in VASP, lined up by the atoms' potentials in each slab's middle, and followed to the interface along any field there.", "check_against_measurements": {"summary": "The barriers were compared with published measurements on 249 pairs, whatever face was measured and with a pair's two barriers related by its measured gap, and were 0.45 eV off for electrons and 0.53 for holes (root mean square), with the largest misses on wide gaps. Their differences between two substrates under one metal beat predicting none, though for electrons only narrowly without the gaps of over 5 eV, but those between two metals on one substrate didn't: they were 0.44 eV off against 0.38, though 70% of those measured at 0.2 eV or more had the right sign. The works were compared with those of 62 pairs, mostly from liquid drops on ceramics or glass and then raised by 28% (the median by which the solid metals' calculated surface energies exceed their liquids' measured surface tensions), and were 0.76 J/m² too high on average, most of all on nitrides, SiC and diamond, and their differences were worse than predicting none (1.04 against 0.54 J/m²). The dipole is unchecked. Where two metals' barriers were calculated to differ by 0.65 eV or more, the measured difference was typically a third of that, so a ranking of metals is the calculation's, and may not hold in real contacts. The 25 electron barriers that were calculated at 0.6 eV or less, with 1.5 eV or more for holes, were 0.5 eV too low on average. About a fifth of the library was added after this comparison: most of its magnets, ordered alloys and semimetals, every crystal of over 24 atoms, and those with Pr, Nd or a noble gas. Eleven electron barriers with those metals, seven of them Cr's, were then 0.77 eV off, or 0.43 without Cr on BN, which was 2.2 eV too low. Three more were stopped unfinished.", "properties": {"electron barrier": {"bar": "missed, with an error in a change of substrate of 0.63 eV, against a bar of 0.40 and 1.31 for predicting no change", "least_change_taken_as_resolved": "0.65 eV"}, "hole barrier": {"bar": "missed, with an error in a change of substrate of 0.80 eV, against a bar of 0.40 and 1.71 for predicting no change", "least_change_taken_as_resolved": "0.8 eV"}}, "failed": {"a barrier's change between two metals on one substrate": "an error of 0.44 eV, against a bar of 0.40 and 0.38 for predicting no change", "work of separation": "an error in a change of 1.04 J/m², against a bar of 0.45 and 0.54 for predicting no change"}}, "known_limit": "Against measurements of liquid metals on crystals with a gap, this method's works of separation did worse than predicting no change. They are those of ideal, clean faces, and can be many times the measured ones, above all on diamond, SiC and nitrides. Where our DFT code holds a lanthanide's 4f shell in the core, it uses pslibrary's PAW files with an added f projector. That projector was set by agreement with VASP, so a repeat in VASP isn't wholly independent.", "warnings": ["The 4f electrons of Tb are held in the core, as for a trivalent atom, by pslibrary's PAW files with an added f projector that was set by agreement with VASP.", "Only those faces of La₂SiO₅ that have small cells were tried, so it may have one of lower energy.", "Nothing tests how far the two crystals would react in time, or whether this interface could be grown. Other faces, endings or oxygen contents can give very different values."], "caution": "Some of these results are doubtful; see the notes after them.", "substrate": {"formula": "La2SiO5", "space_group": "P2_1/c", "lattice_lengths_A": [9.279, 7.502, 7.012], "face": "(010)", "cells_in_the_ending": 1, "outer_planes_before_relaxing": "O, La₂O₂ at 0.8 Å, SiO at 1.3 Å, O at 1.6 Å", "on_the_relaxed_bare_face": "each element's outermost atom lies at a depth of 0.0 Å for O, 0.9 Å for La and 1.2 Å for Si", "hse06_gap_eV": 6.24, "r2scan_rvv10_gap_without_spin_orbit_coupling_eV": 5.07, "spin_orbit_coupling_included": true, "bare_ionisation_energy_eV": 6.88, "bare_electron_affinity_eV": 0.63}, "film": {"formula": "TbTe", "space_group": "Fm-3m", "lattice_lengths_A": [6.145, 6.145, 6.145], "face": "(100)", "cells_in_the_ending": 1, "outer_planes_before_relaxing": "TbTe, TbTe at 3.1 Å", "on_the_relaxed_bare_face": "each element's outermost atom lies at a depth of 0.0 Å for Te and 0.7 Å for Tb", "note": "The lattice lengths are the unstrained crystal's, and the bare levels the strained film's.", "bare_work_function_eV": 3.38}, "fit": "10 cells of TbTe(100) on 3 of La₂SiO₅(010), with [01-3] along [101], in 185.0 Å² and 320 atoms; the film is strained by +1.4% and −3.4% in the plane and +0.4% along its normal", "values": {"electron_barrier_eV": 1.04, "hole_barrier_eV": 5.2, "work_of_separation_J_per_m2": 0.69, "shortest_distance_across_A": 2.13, "interface_dipole_eV": 1.71}, "standard_errors": {}, "definitions": {"electron_barrier_eV": "The substrate's conduction edge less the Fermi level.", "hole_barrier_eV": "The Fermi level less the substrate's valence edge.", "work_of_separation_J_per_m2": "The energy to part the interface into two relaxed slabs, with the film still strained.", "shortest_distance_across_A": "The shortest distance between an atom of the substrate and one of the film.", "interface_dipole_eV": "How far joining raises the film's levels against the substrate's, from where a common vacuum level puts them."}, "search": ["the learned potential PET-MAD, with D3's dispersion, relaxed 32 placings, and has a work of separation of 0.73 J/m² for this one", "La₂SiO₅ ends, before relaxing and in one cell of its face, in O, La₂O₂ at 0.8 Å, SiO at 1.3 Å, O at 1.6 Å", "TbTe ends, before relaxing and in one cell of its face, in TbTe, TbTe at 3.1 Å", "the potential has no spin, and was given Y in place of Tb"], "other_endings": [], "bonding": "shortest distance across 2.13 Å (Tb–O, the film's atom first); contacts within 1.17 times their covalent radii and 0.7 Å of both atoms' shortest: Tb–O 6.5 per nm² at 2.13–2.59 Å, Te–La 4.9 per nm² at 3.10–3.45 Å, Tb–Si 0.5 per nm² at 3.11 Å, Tb–La 1.6 per nm² at 3.76–3.96 Å", "structure": {"cell_A": [[4.05, 8.794, 0.0], [-16.985, 8.794, 0.0], [0.0, 0.0, 44.8]], "symbols": "O La O O La Si O O O O Si La O O La O O La O O La Si O O O O Si La O O La O O La O O La Si O O O O Si La O O La O O La O O La Si O O O O Si La O O La O O La O O La Si O O O O Si La O O La O O La O O La Si O O O O Si La O O La O O La O O La Si O O O O Si La O O La O O La O O La Si O O O O Si La O O La O O La O O La Si O O O O Si La O O La O O La O O La Si O O O O Si La O O La O O La O O La Si O O O O Si La O O La O O La O O La Si O O O O Si La O O La O O La O O La Si O O O O Si La O O La O O La O O La Si O O O O Si La O O La O O La O O La Si O O O O Si La O O La O Tb Te Tb Te Tb Te Tb Te Tb Te Tb Te Tb Te Tb Te Tb Te Tb Te Tb Te Tb Te Tb Te Tb Te Tb Te Tb Te Tb Te Tb Te Tb Te Tb Te Tb Te Tb Te Tb Te Tb Te Tb Te Tb Te Tb Te Tb Te Tb Te Tb Te Tb Te Tb Te Tb Te Tb Te Tb Te Tb Te Tb Te Tb Te Tb Te Tb Te", "substrate_atoms": 240, "positions_from_the_learned_potential_A": [[-10.25, 12.53, 7.24], [-9.06, 14.27, 8.28], [-3.14, 9.87, 8.02], [-13.0, 7.81, 8.03], [-15.13, 8.63, 8.08], [-10.35, 11.44, 8.39], [-11.22, 15.09, 8.47], [-6.71, 14.22, 8.82], [-9.17, 11.93, 9.45], [-4.68, 11.42, 9.39], [-9.47, 6.11, 9.54], [-4.81, 8.94, 9.71], [-7.18, 9.73, 9.84], [-12.64, 16.5, 9.95], [-6.88, 12.19, 10.23], [-9.12, 5.21, 10.84], [-8.64, 14.05, 10.87], [-10.45, 12.19, 11.59], [-13.08, 7.77, 11.73], [-3.63, 9.79, 11.76], [-8.4, 8.87, 11.78], [-8.85, 15.0, 12.15], [-8.26, 11.36, 12.21], [-5.78, 11.99, 12.47], [-10.1, 14.38, 13.01], [-11.68, 6.22, 13.26], [-7.06, 11.42, 13.32], [-11.58, 8.69, 13.67], [-12.28, 16.59, 13.68], [-6.86, 9.84, 13.72], [-9.48, 5.37, 13.89], [-7.3, 12.38, 14.59], [-10.8, 12.38, 14.63], [-8.93, 14.17, 15.33], [-3.36, 9.84, 15.49], [-12.82, 7.8, 15.53], [-15.08, 8.69, 15.55], [-10.56, 11.42, 15.9], [-11.13, 15.01, 15.95], [-10.65, 5.59, 16.2], [-9.3, 12.0, 16.76], [-4.77, 11.37, 17.01], [-9.38, 6.17, 17.07], [-4.86, 8.9, 17.42], [-7.13, 9.79, 17.43], [-12.54, 16.54, 17.48], [-6.96, 12.22, 17.64], [-9.14, 5.21, 18.34], [-8.6, 14.01, 18.38], [-10.47, 12.22, 19.08], [-13.09, 7.74, 19.24], [-3.62, 9.79, 19.28], [-8.37, 8.9, 19.3], [-8.84, 14.96, 19.65], [-8.27, 11.37, 19.7], [-5.79, 12.0, 19.95], [-10.11, 14.4, 20.51], [-11.7, 6.24, 20.79], [-7.07, 11.42, 20.8], [-11.56, 8.74, 21.18], [-12.38, 16.69, 21.13], [-6.88, 9.88, 21.32], [-9.52, 5.42, 21.32], [-7.34, 12.38, 22.06], [-10.8, 12.45, 22.35], [-9.04, 14.25, 22.82], [-3.29, 9.82, 23.17], [-12.76, 7.81, 23.11], [-15.06, 8.85, 23.07], [-10.45, 11.45, 23.55], [-11.29, 15.31, 23.1], [-10.73, 5.56, 23.63], [-9.07, 11.98, 24.32], [-4.3, 11.15, 25.16], [-9.47, 6.09, 24.5], [-4.7, 8.55, 24.93], [-6.81, 9.68, 25.2], [-12.29, 16.38, 25.34], [-6.53, 11.94, 24.48], [-9.24, 4.99, 25.67], [-0.28, 3.74, 7.24], [0.92, 5.48, 8.28], [-10.16, 9.87, 8.02], [1.03, 7.81, 8.03], [-1.1, 8.63, 8.08], [-0.38, 2.65, 8.39], [-1.25, 6.3, 8.47], [-13.72, 14.22, 8.82], [0.81, 3.13, 9.45], [-11.69, 11.42, 9.39], [-12.43, 14.9, 9.54], [-11.83, 8.94, 9.71], [-14.19, 9.73, 9.84], [-2.66, 7.7, 9.95], [-13.89, 12.19, 10.23], [-12.08, 14.01, 10.84], [1.33, 5.25, 10.87], [-0.47, 3.4, 11.59], [0.95, 7.77, 11.73], [-10.64, 9.79, 11.76], [-15.41, 8.87, 11.78], [1.12, 6.2, 12.15], [-15.27, 11.36, 12.21], [-12.79, 11.99, 12.47], [-0.13, 5.59, 13.01], [2.35, 6.22, 13.26], [-14.07, 11.42, 13.32], [2.44, 8.69, 13.67], [-2.3, 7.8, 13.68], [-13.87, 9.84, 13.72], [-12.44, 14.17, 13.89], [-14.31, 12.38, 14.59], [-0.83, 3.58, 14.63], [1.04, 5.37, 15.33], [-10.37, 9.84, 15.49], [1.2, 7.8, 15.53], [-1.06, 8.69, 15.55], [-0.59, 2.63, 15.9], [-1.16, 6.22, 15.95], [-13.61, 14.38, 16.2], [0.67, 3.2, 16.76], [-11.78, 11.37, 17.01], [-12.34, 14.96, 17.07], [-11.87, 8.9, 17.42], [-14.14, 9.79, 17.43], [-2.57, 7.74, 17.48], [-13.98, 12.22, 17.64], [-12.11, 14.01, 18.34], [1.37, 5.21, 18.38], [-0.5, 3.42, 19.08], [0.94, 7.74, 19.24], [-10.63, 9.79, 19.28], [-15.38, 8.9, 19.3], [1.13, 6.17, 19.65], [-15.28, 11.37, 19.7], [-12.8, 12.0, 19.95], [-0.09, 5.51, 20.57], [2.34, 6.24, 20.77], [-14.06, 11.44, 20.8], [2.46, 8.77, 21.16], [-2.32, 7.79, 21.2], [-13.86, 9.88, 21.25], [-12.43, 14.26, 21.22], [-14.25, 12.43, 22.07], [-1.63, 3.3, 22.82], [1.11, 5.33, 22.77], [-10.33, 9.88, 23.11], [1.27, 7.67, 23.06], [-1.03, 8.52, 23.05], [-0.64, 2.49, 23.82], [-1.17, 6.08, 23.36], [-13.48, 14.36, 24.1], [0.76, 3.25, 24.08], [-11.51, 11.41, 24.81], [-12.02, 14.98, 24.53], [-11.85, 8.89, 24.98], [-13.89, 9.9, 24.71], [-2.27, 7.56, 25.13], [-13.94, 12.08, 25.04], [-10.87, 14.09, 25.2], [-3.24, 12.53, 7.24], [-6.09, 5.48, 8.28], [-0.18, 1.08, 8.02], [-5.99, 7.81, 8.03], [-8.11, 8.63, 8.08], [-3.34, 11.44, 8.39], [-8.26, 6.3, 8.47], [-3.75, 5.42, 8.82], [-2.16, 11.93, 9.45], [-1.72, 2.62, 9.39], [-2.46, 6.11, 9.54], [2.2, 8.94, 9.71], [-0.17, 9.73, 9.84], [-9.67, 7.7, 9.95], [-3.92, 3.39, 10.23], [-2.1, 5.21, 10.84], [-5.68, 5.25, 10.87], [-3.44, 12.19, 11.59], [-6.06, 7.77, 11.73], [-0.67, 1.0, 11.76], [-1.39, 8.87, 11.78], [-5.89, 6.2, 12.15], [-1.24, 11.36, 12.21], [-2.82, 3.19, 12.47], [-7.14, 5.59, 13.01], [-4.66, 6.22, 13.26], [-4.1, 2.63, 13.32], [-4.57, 8.69, 13.67], [-9.31, 7.8, 13.68], [0.15, 9.84, 13.72], [-2.47, 5.37, 13.89], [-4.34, 3.58, 14.59], [-3.79, 12.38, 14.63], [-5.97, 5.37, 15.33], [-0.39, 1.05, 15.49], [-5.81, 7.8, 15.53], [-8.07, 8.69, 15.55], [-3.55, 11.42, 15.9], [-8.17, 6.22, 15.95], [-3.64, 5.59, 16.2], [-2.29, 12.0, 16.76], [-1.8, 2.58, 17.01], [-2.37, 6.17, 17.07], [2.15, 8.9, 17.42], [-0.12, 9.79, 17.43], [-9.58, 7.74, 17.48], [-4.0, 3.42, 17.64], [-2.13, 5.21, 18.34], [-5.64, 5.21, 18.38], [-3.46, 12.22, 19.08], [-6.07, 7.74, 19.24], [-0.66, 0.99, 19.28], [-1.36, 8.9, 19.3], [-5.88, 6.17, 19.65], [-1.26, 11.37, 19.7], [-2.83, 3.2, 19.95], [-7.12, 5.53, 20.55], [-4.69, 6.27, 20.78], [-4.11, 2.66, 20.8], [-4.58, 8.77, 21.17], [-9.31, 7.83, 21.28], [0.12, 9.93, 21.37], [-2.52, 5.41, 21.3], [-4.37, 3.71, 21.98], [-4.36, 12.28, 22.77], [-6.04, 5.45, 22.84], [-0.41, 0.96, 23.21], [-5.87, 7.83, 23.04], [-8.09, 8.69, 23.24], [-3.45, 11.36, 23.76], [-8.26, 6.29, 23.42], [-3.74, 5.83, 23.7], [-6.09, 3.28, 24.08], [-1.5, 2.13, 25.2], [-2.33, 6.02, 24.53], [2.37, 8.45, 24.94], [0.02, 9.52, 24.92], [-9.75, 7.53, 25.19], [-3.71, 3.08, 24.33], [-2.25, 4.72, 25.47], [-15.86, 10.86, 36.85], [-12.18, 16.58, 37.56], [-12.18, 16.57, 34.46], [-15.86, 10.86, 33.88], [-15.81, 10.79, 30.67], [-12.15, 16.49, 30.99], [-12.08, 16.53, 27.83], [-15.86, 10.85, 27.57], [-1.47, 5.59, 36.85], [-1.83, 2.51, 37.56], [-1.83, 2.5, 34.46], [-1.47, 5.58, 33.88], [-1.57, 5.56, 30.93], [-1.81, 2.47, 30.77], [-1.6, 3.3, 27.2], [-1.23, 6.12, 28.07], [1.85, 8.22, 36.85], [1.49, 5.15, 37.56], [1.49, 5.14, 34.46], [1.85, 8.22, 33.88], [1.87, 8.12, 30.93], [1.43, 5.08, 31.27], [1.54, 5.09, 28.32], [1.83, 8.29, 27.96], [-7.37, 6.47, 36.85], [-3.69, 12.18, 37.56], [-3.69, 12.17, 34.46], [-7.37, 6.46, 33.88], [-7.38, 6.36, 29.91], [-3.69, 12.15, 30.7], [-3.93, 12.45, 27.2], [-6.69, 6.47, 26.73], [-4.05, 9.1, 36.85], [-4.42, 6.03, 37.56], [-4.42, 6.02, 34.46], [-4.05, 9.1, 33.88], [-4.08, 9.01, 30.89], [-4.58, 6.01, 31.22], [-4.19, 6.13, 28.28], [-3.85, 9.29, 27.91], [-4.78, 2.95, 36.85], [-1.1, 8.66, 37.56], [-1.1, 8.66, 34.46], [-4.78, 2.94, 33.88], [-4.75, 3.01, 30.73], [-1.09, 8.71, 31.17], [-1.02, 8.82, 26.69], [-4.73, 3.04, 27.59], [-9.96, 9.98, 36.85], [-10.32, 6.91, 37.56], [-10.32, 6.9, 34.46], [-9.96, 9.98, 33.88], [-10.01, 9.92, 30.8], [-10.25, 6.8, 30.81], [-9.92, 6.62, 27.49], [-10.04, 9.77, 27.74], [-6.64, 12.62, 36.85], [-7.01, 9.54, 37.56], [-7.0, 9.54, 34.46], [-6.64, 12.61, 33.88], [-6.66, 12.52, 30.75], [-7.05, 9.42, 30.84], [-7.0, 9.38, 27.6], [-7.15, 12.47, 27.72], [-12.55, 13.5, 36.85], [-12.91, 10.42, 37.56], [-12.91, 10.42, 34.46], [-12.55, 13.49, 33.88], [-12.61, 13.36, 30.86], [-12.91, 10.33, 31.34], [-13.0, 10.35, 28.41], [-12.53, 13.41, 27.85], [-13.28, 7.34, 36.85], [-9.59, 13.06, 37.56], [-9.59, 13.05, 34.46], [-13.28, 7.34, 33.88], [-13.24, 7.32, 30.68], [-9.6, 13.02, 31.11], [-10.06, 12.51, 26.33], [-13.11, 7.24, 27.58]], "relaxed_positions_A": [[-10.25, 12.53, 7.24], [-9.06, 14.27, 8.28], [-3.14, 9.87, 8.02], [-13.0, 7.81, 8.03], [-15.13, 8.63, 8.08], [-10.35, 11.44, 8.39], [-11.22, 15.09, 8.47], [-6.71, 14.22, 8.82], [-9.17, 11.93, 9.45], [-4.68, 11.42, 9.39], [-9.47, 6.11, 9.54], [-4.81, 8.94, 9.71], [-7.18, 9.73, 9.84], [-12.64, 16.5, 9.95], [-6.88, 12.19, 10.23], [-9.12, 5.21, 10.84], [-8.64, 14.05, 10.87], [-10.45, 12.19, 11.59], [-13.08, 7.77, 11.73], [-3.63, 9.79, 11.76], [-8.4, 8.87, 11.78], [-8.85, 15.0, 12.15], [-8.26, 11.36, 12.21], [-5.78, 11.99, 12.47], [-10.1, 14.38, 13.01], [-11.68, 6.22, 13.26], [-7.06, 11.42, 13.32], [-11.58, 8.69, 13.67], [-12.28, 16.59, 13.68], [-6.86, 9.84, 13.72], [-9.48, 5.37, 13.89], [-7.3, 12.38, 14.59], [-10.8, 12.38, 14.63], [-8.93, 14.17, 15.33], [-3.36, 9.84, 15.49], [-12.82, 7.8, 15.53], [-15.08, 8.69, 15.55], [-10.56, 11.42, 15.9], [-11.13, 15.01, 15.95], [-10.65, 5.59, 16.2], [-9.3, 12.0, 16.76], [-4.77, 11.37, 17.01], [-9.38, 6.17, 17.07], [-4.86, 8.9, 17.42], [-7.13, 9.79, 17.43], [-12.54, 16.54, 17.48], [-6.96, 12.22, 17.64], [-9.14, 5.21, 18.34], [-8.6, 14.01, 18.38], [-10.47, 12.22, 19.08], [-13.09, 7.74, 19.24], [-3.62, 9.79, 19.28], [-8.37, 8.9, 19.3], [-8.84, 14.96, 19.65], [-8.27, 11.37, 19.7], [-5.79, 12.0, 19.95], [-10.11, 14.36, 20.49], [-11.69, 6.24, 20.78], [-7.07, 11.42, 20.82], [-11.56, 8.73, 21.23], [-12.36, 16.69, 21.07], [-6.87, 9.86, 21.29], [-9.53, 5.41, 21.37], [-7.33, 12.4, 22.06], [-10.79, 12.49, 22.34], [-9.03, 14.3, 22.87], [-3.3, 9.81, 23.17], [-12.71, 7.87, 23.11], [-15.05, 8.97, 23.15], [-10.42, 11.5, 23.55], [-11.19, 15.44, 23.07], [-10.69, 5.59, 23.62], [-9.04, 12.04, 24.31], [-4.29, 11.18, 25.14], [-9.44, 6.12, 24.52], [-4.75, 8.61, 24.99], [-6.79, 9.74, 24.88], [-12.26, 16.39, 25.34], [-6.55, 11.98, 24.5], [-9.22, 5.02, 25.69], [-0.28, 3.74, 7.24], [0.92, 5.48, 8.28], [-10.16, 9.87, 8.02], [1.03, 7.81, 8.03], [-1.1, 8.63, 8.08], [-0.38, 2.65, 8.39], [-1.25, 6.3, 8.47], [-13.72, 14.22, 8.82], [0.81, 3.13, 9.45], [-11.69, 11.42, 9.39], [-12.43, 14.9, 9.54], [-11.83, 8.94, 9.71], [-14.19, 9.73, 9.84], [-2.66, 7.7, 9.95], [-13.89, 12.19, 10.23], [-12.08, 14.01, 10.84], [1.33, 5.25, 10.87], [-0.47, 3.4, 11.59], [0.95, 7.77, 11.73], [-10.64, 9.79, 11.76], [-15.41, 8.87, 11.78], [1.12, 6.2, 12.15], [-15.27, 11.36, 12.21], [-12.79, 11.99, 12.47], [-0.13, 5.59, 13.01], [2.35, 6.22, 13.26], [-14.07, 11.42, 13.32], [2.44, 8.69, 13.67], [-2.3, 7.8, 13.68], [-13.87, 9.84, 13.72], [-12.44, 14.17, 13.89], [-14.31, 12.38, 14.59], [-0.83, 3.58, 14.63], [1.04, 5.37, 15.33], [-10.37, 9.84, 15.49], [1.2, 7.8, 15.53], [-1.06, 8.69, 15.55], [-0.59, 2.63, 15.9], [-1.16, 6.22, 15.95], [-13.61, 14.38, 16.2], [0.67, 3.2, 16.76], [-11.78, 11.37, 17.01], [-12.34, 14.96, 17.07], [-11.87, 8.9, 17.42], [-14.14, 9.79, 17.43], [-2.57, 7.74, 17.48], [-13.98, 12.22, 17.64], [-12.11, 14.01, 18.34], [1.37, 5.21, 18.38], [-0.5, 3.42, 19.08], [0.94, 7.74, 19.24], [-10.63, 9.79, 19.28], [-15.38, 8.9, 19.3], [1.13, 6.17, 19.65], [-15.28, 11.37, 19.7], [-12.8, 12.0, 19.95], [-0.11, 5.49, 20.54], [2.34, 6.22, 20.75], [-14.06, 11.44, 20.81], [2.46, 8.73, 21.19], [-2.32, 7.79, 21.16], [-13.86, 9.88, 21.23], [-12.43, 14.26, 21.34], [-14.23, 12.43, 22.08], [-1.65, 3.23, 22.76], [1.09, 5.28, 22.88], [-10.29, 9.93, 23.08], [1.24, 7.65, 22.99], [-1.03, 8.47, 23.08], [-0.66, 2.4, 23.76], [-1.21, 6.03, 23.34], [-13.33, 14.36, 23.92], [0.79, 3.07, 23.96], [-11.46, 11.45, 24.82], [-11.94, 15.03, 24.48], [-11.8, 8.94, 25.03], [-13.84, 9.95, 24.74], [-2.3, 7.51, 25.13], [-13.92, 12.16, 25.04], [-10.77, 14.11, 25.09], [-3.24, 12.53, 7.24], [-6.09, 5.48, 8.28], [-0.18, 1.08, 8.02], [-5.99, 7.81, 8.03], [-8.11, 8.63, 8.08], [-3.34, 11.44, 8.39], [-8.26, 6.3, 8.47], [-3.75, 5.42, 8.82], [-2.16, 11.93, 9.45], [-1.72, 2.62, 9.39], [-2.46, 6.11, 9.54], [2.2, 8.94, 9.71], [-0.17, 9.73, 9.84], [-9.67, 7.7, 9.95], [-3.92, 3.39, 10.23], [-2.1, 5.21, 10.84], [-5.68, 5.25, 10.87], [-3.44, 12.19, 11.59], [-6.06, 7.77, 11.73], [-0.67, 1.0, 11.76], [-1.39, 8.87, 11.78], [-5.89, 6.2, 12.15], [-1.24, 11.36, 12.21], [-2.82, 3.19, 12.47], [-7.14, 5.59, 13.01], [-4.66, 6.22, 13.26], [-4.1, 2.63, 13.32], [-4.57, 8.69, 13.67], [-9.31, 7.8, 13.68], [0.15, 9.84, 13.72], [-2.47, 5.37, 13.89], [-4.34, 3.58, 14.59], [-3.79, 12.38, 14.63], [-5.97, 5.37, 15.33], [-0.39, 1.05, 15.49], [-5.81, 7.8, 15.53], [-8.07, 8.69, 15.55], [-3.55, 11.42, 15.9], [-8.17, 6.22, 15.95], [-3.64, 5.59, 16.2], [-2.29, 12.0, 16.76], [-1.8, 2.58, 17.01], [-2.37, 6.17, 17.07], [2.15, 8.9, 17.42], [-0.12, 9.79, 17.43], [-9.58, 7.74, 17.48], [-4.0, 3.42, 17.64], [-2.13, 5.21, 18.34], [-5.64, 5.21, 18.38], [-3.46, 12.22, 19.08], [-6.07, 7.74, 19.24], [-0.66, 0.99, 19.28], [-1.36, 8.9, 19.3], [-5.88, 6.17, 19.65], [-1.26, 11.37, 19.7], [-2.83, 3.2, 19.95], [-7.12, 5.5, 20.53], [-4.68, 6.26, 20.76], [-4.1, 2.63, 20.81], [-4.57, 8.74, 21.23], [-9.3, 7.82, 21.21], [0.11, 9.89, 21.33], [-2.52, 5.38, 21.35], [-4.38, 3.68, 21.99], [-4.32, 12.27, 22.7], [-6.03, 5.43, 22.83], [-0.47, 0.86, 23.17], [-5.82, 7.78, 23.03], [-8.08, 8.7, 23.25], [-3.45, 11.36, 23.73], [-8.23, 6.28, 23.43], [-3.74, 5.74, 23.68], [-6.1, 3.3, 24.07], [-1.5, 2.09, 25.15], [-2.35, 5.97, 24.54], [2.35, 8.3, 24.95], [-0.04, 9.52, 24.9], [-9.72, 7.57, 25.17], [-3.72, 3.05, 24.35], [-2.27, 4.67, 25.48], [-15.85, 10.87, 36.88], [-12.17, 16.59, 37.6], [-12.16, 16.58, 34.49], [-15.85, 10.87, 33.92], [-15.79, 10.8, 30.7], [-12.14, 16.54, 31.09], [-12.08, 16.58, 27.87], [-15.79, 10.99, 27.61], [-1.45, 5.6, 36.88], [-1.82, 2.52, 37.6], [-1.82, 2.51, 34.49], [-1.45, 5.59, 33.92], [-1.5, 5.68, 31.0], [-1.78, 2.57, 30.91], [-1.62, 3.19, 27.16], [-1.34, 6.04, 28.1], [1.87, 8.24, 36.88], [1.5, 5.16, 37.6], [1.5, 5.15, 34.49], [1.87, 8.23, 33.92], [1.89, 8.21, 30.92], [1.48, 5.11, 31.12], [1.53, 5.49, 28.01], [1.9, 8.64, 28.01], [-7.36, 6.48, 36.88], [-3.67, 12.19, 37.6], [-3.67, 12.18, 34.49], [-7.36, 6.47, 33.92], [-7.38, 6.43, 30.11], [-3.68, 12.19, 30.82], [-3.92, 12.46, 27.16], [-6.77, 6.57, 26.91], [-4.04, 9.11, 36.88], [-4.41, 6.04, 37.6], [-4.4, 6.03, 34.49], [-4.04, 9.11, 33.92], [-4.11, 9.02, 30.87], [-4.56, 6.02, 31.29], [-4.23, 6.12, 28.32], [-3.83, 9.28, 27.93], [-4.77, 2.96, 36.88], [-1.09, 8.68, 37.6], [-1.08, 8.67, 34.49], [-4.77, 2.95, 33.92], [-4.76, 3.02, 30.77], [-1.09, 8.75, 31.2], [-0.98, 8.71, 26.69], [-4.75, 3.05, 27.62], [-9.95, 9.99, 36.88], [-10.31, 6.92, 37.6], [-10.31, 6.91, 34.49], [-9.94, 9.99, 33.92], [-9.98, 9.93, 30.76], [-10.27, 6.84, 30.9], [-9.91, 6.68, 27.55], [-10.02, 9.81, 27.76], [-6.63, 12.63, 36.88], [-6.99, 9.55, 37.6], [-6.99, 9.55, 34.49], [-6.63, 12.63, 33.92], [-6.63, 12.59, 30.77], [-7.05, 9.46, 31.13], [-7.0, 9.39, 28.02], [-7.08, 12.46, 27.75], [-12.53, 13.51, 36.88], [-12.9, 10.43, 37.6], [-12.9, 10.43, 34.49], [-12.53, 13.5, 33.92], [-12.55, 13.46, 30.83], [-12.89, 10.42, 31.32], [-12.99, 10.26, 28.35], [-12.57, 13.41, 27.84], [-13.26, 7.36, 36.88], [-9.58, 13.07, 37.6], [-9.58, 13.06, 34.49], [-13.26, 7.35, 33.92], [-13.26, 7.39, 30.63], [-9.58, 13.06, 31.14], [-10.03, 12.59, 26.38], [-13.1, 7.19, 27.54]], "largest_force_eV_per_A": 0.061}, "notes_on_the_results": {"warnings": ["The joined cell has rearranged, moving an atom of O in La₂SiO₅ by 1.5 Å and an atom of Tb in TbTe by 1.6 Å, and another search could end elsewhere.", "In the joined cell, through much of the slab of TbTe, some distances between neighbours have changed by about 0.3 Å beyond any strain, so it may no longer have the structure that is named."]}, "run_times": ["structure search with the learned potential PET-MAD and D3 (320 atoms): 1,297 s on 16 vCPUs (AMD EPYC).", "r²SCAN+rVV10 potentials and edges of a bulk crystal in our DFT code (32 atoms): 19 s on 16 vCPUs (Intel Xeon).", "HSE06 band edges of a bulk crystal in our DFT code (32 atoms): 12 s on 60 vCPUs (AMD EPYC).", "r²SCAN+rVV10 relaxation of a slab in our DFT code (320 atoms): 1,184 s on 60 vCPUs (Intel Xeon).", "r²SCAN+rVV10 single point of a slab in our DFT code (320 atoms): 504 s on 60 vCPUs (Intel Xeon).", "r²SCAN+rVV10 relaxation of a slab in our DFT code, 2 runs (80 to 240 atoms): 117 to 738 s each on 16 vCPUs (AMD EPYC).", "r²SCAN+rVV10 single point of a slab in our DFT code, 2 runs (80 to 240 atoms): 92 to 465 s each on 16 vCPUs (AMD EPYC, Intel Xeon).", "r²SCAN+rVV10 relaxation of a slab in our DFT code, with no result as it stopped with an error, 2 runs: 870 to 915 s each on 16 vCPUs (Intel Xeon)."]}